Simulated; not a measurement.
{"film": "amorphous Ga–Zn oxide (Ga:Zn = 1:2)", "defect": "an added H₂ molecule", "series": "H₂ molecules in amorphous Ga–Zn oxide (Ga:Zn = 1:2), from site to site", "method": "Plane-wave PAW DFT in our DFT code, at the one k-point (¼, ¼, ¼) and at the film's own fixed lattice. r²SCAN found the structures, with the middle of a smooth cutoff at 330 eV in the searches and then at 540 eV. HSE06, DD-PBE0 and HISS are single points at those structures, at 510 eV. DD-PBE0 has 1/ε∞ = 0.302 of exact exchange, by the film's calculated ε∞, and HISS is a double range-separated hybrid. An even number of electrons was relaxed without spin, and then tested for a lower magnetic state in r²SCAN, but in the hybrids only at saddles with a narrow gap. \"HSE06, relaxed\" is no single point, but has each structure converged again in HSE06. At each charge DFT relaxed starting structures about the site, and for a full shell that stayed there a learned potential proposed more. The lowest form at the site was taken, which needn't be the lowest in the cell. Where hops were searched, it then settled, step by step, into any lower minimum that it reaches with its electrons kept, either over less than 0.2 eV or, if that minimum is no hop away, by a way no higher than its lowest hop. Values are for the settled form unless they say otherwise. Only intact H₂ was searched, and a split pair may lie lower. Its turning is treated as a harmonic vibration, which is crude in a wide void. A hop moves an O or H by over 1.5 Å to another site, or changes what an H is bonded to. It keeps any trapped electrons at every minimum and saddle on its way, and in r²SCAN has a barrier back of at least 0.15 eV. Its barrier is r²SCAN's highest saddle over the start, with no zero-point energy or correction for images. Where it has several, those within 0.1 eV of that one were tested too, and some lower ones, as where its prefactor is large. Its rate adds the waiting time over any of them that lengthens the wait by a quarter or more in some method. An untested one may still be the slowest. A rate is along that one way, and counts no time in any minimum but the start. A hop's end may fall further. A single hop may be undone, so these aren't the activation energies of diffusion. Climbing-image nudged elastic bands (NEBs) ran towards the likeliest neighbouring minima. A saddle was sought at each hump, and any that converged was relaxed down both sides, until saddles, or NEBs with no hump, joined the two ends, or a few rounds had run. The lowest hops found are given, with each sort of end in turn. Rates are from harmonic transition-state theory with quantum modes and no thermal expansion, times Skodje and Truhlar's tunnelling factor for a parabolic barrier. A prefactor is one saddle's rate divided by exp(−barrier/kT), so it includes the zero-point energy, which the barrier leaves out. Every method's rate has r²SCAN's prefactor, in which any other mode within 15 cm⁻¹ of zero counts as 15. The modes are the whole cell's, at the lower cutoff. Structures and charges are r²SCAN's. In, Ga and Zn count as bonded to O within 2.65, 2.35 and 2.5 Å, and to H within 2.45, 2.2 and 2.25. A bond to O is broken or made if it passes that by 0.15 Å on both sides. Coordinates are in Å from the O, the vacant site, the H or the middle of two H.", "film's_making": "The film is modelled by 7 cubic, periodic and stoichiometric cells of 156 atoms, with no surface and no hydrogen of their own. A learned potential cooled each from a melt, at 30 K/ps from 1,900 to 700 K, at no pressure. Most compositions were cooled more slowly, but those like this one then tend to crystallise. 1 more of this film's cells was dropped for beginning to crystallise. r²SCAN relaxed the cells to zero pressure, though a cube keeps a shear stress of about 1 GPa, and aged them: it put a vacancy (neutral, and +2) or a proton at each O, or a hydride beside each metal atom, relaxed, undid that and relaxed again, and kept any form that was over 0.04 eV lower with no O–O or metal–metal bond. A wider search can still find lower ones. A sputtered or ALD film isn't made so, and its structure may differ.", "known_errors": "At 34 sites r²SCAN's search was repeated with twice the effort and another seed. Of their 50 lowest barriers, 37 stayed within 0.05 eV. The rest moved by a median of 24%, and three several-fold, mostly as the defect began in another form. At the full cutoff and with opposite finite differences, 12 hops' r²SCAN prefactors moved by 0.08 of a decade (root mean square; 20%), but the harmonic approximation itself wasn't tested. Converged again in cells eight times as large, in r²SCAN at the lower cutoff, 61 barriers moved by 0.10 eV (root mean square; 12% of their mean), and most where the defect rearranges the film widely. Nine more had saddles whose filled level lay over r²SCAN's conduction edge or within 0.3 eV of it, and at least four of those ionised. Even with their electrons kept at the defect, the nine fell by 25% on average (17% in HSE06 at those structures), and two by over 75%. At the same structures, 31 r²SCAN barriers differed in VASP by 0.05 eV (root mean square; 6%). Against the RPA at the same structures, 36 barriers of defects with H were on average 12% lower in r²SCAN, and 7 to 8% in HSE06 and DD-PBE0, while HISS's scattered by 12%. For 24 of bare vacancies, the root mean square difference was 5% in HSE06 and DD-PBE0, 10% in r²SCAN and 14% in HISS.", "lab_check": "We found no measured barrier or rate that is known to be this defect's, so these values are unchecked. Models of films' anneals and transistors' drift that were built on like calculations have missed their tests against measurements.", "cell": {"atoms": "Ga24 Zn48 O84", "side_Å": 12.56, "film's_density_g/cm³": 5.14}, "site": "cell 4, site 80, an O that was chosen beside its cell's widest void", "charges": [{"charge": "0", "start": {"hydrogen_is": "H₂", "hydrogen": [{"nearest_O_Å": 2.64, "other_H_Å": 0.748, "Bader_charge_e": 0.02}, {"nearest_O_Å": 2.976, "other_H_Å": 0.748, "Bader_charge_e": -0.03}]}, "search": "33 relaxations at neighbouring places, 32 NEBs and 28 saddles", "hops": [{"hop": "from H₂ to one H on metal and a hydroxyl", "saddles_on_the_way": 1, "H_moves_Å": [1.89, 1.28], "film's_change": {"furthest_move": "O by 0.76 Å", "move_over_0.5_Å": "2 O and 1 Zn", "bonds_broken": "1 Ga–O and 1 Zn–O", "bonds_made": "1 Ga–O and 1 Zn–O"}, "saddle": {"its_unstable_mode_moves_most": "H", "hydrogen": [{"nearest_O_Å": 1.349, "next_O_Å": 2.75, "between_those_O_Å": 3.23, "nearest_O's_metals": "Ga at 1.84 Å (4 O), Ga at 1.85 Å (4 O)", "its_metals": "Zn at 2.18 Å (3 O)", "other_H_Å": 0.924, "Bader_charge_e": 0.38}, {"nearest_O_Å": 2.272, "its_metals": "Zn at 1.73 Å (3 O)", "other_H_Å": 0.924, "Bader_charge_e": -0.35}], "atoms_within_3.5_Å_of_the_moving_H_xyz": "H 0.00 0.00 0.00; H 0.81 -0.41 -0.15; O -1.22 0.56 0.16; Zn 1.72 -0.27 1.32; Ga -1.44 1.95 -1.02; O -0.79 -2.62 -0.30; Ga -1.91 0.70 1.87; Zn -0.78 -2.18 1.58; O 1.78 1.70 1.41; O -0.94 1.24 -2.61; O 1.13 -1.79 2.39; O -1.70 -0.90 2.68; Zn 0.26 2.92 1.61; O -0.61 3.36 -0.12", "imaginary_wavenumber_cm⁻¹": 623}, "end": {"hydrogen_is": "one H on metal and a hydroxyl", "hydrogen": [{"nearest_O_Å": 1.013, "next_O_Å": 2.79, "between_those_O_Å": 3.27, "nearest_O's_metals": "Ga at 1.88 Å (4 O), Ga at 1.91 Å (4 O)", "other_H_Å": 1.406, "Bader_charge_e": 0.59}, {"nearest_O_Å": 2.418, "its_metals": "Zn at 1.59 Å (3 O)", "other_H_Å": 1.406, "Bader_charge_e": -0.42}]}, "end_over_the_start_eV": {"r²SCAN": 0.29, "HSE06": 0.21, "DD-PBE0": 0.19, "HISS": 0.14, "HSE06, relaxed": 0.21}, "barrier_eV": {"r²SCAN": 0.5, "HSE06": 0.47, "DD-PBE0": 0.46, "HISS": 0.43, "HSE06, relaxed": 0.47}, "barrier's_range_across_methods": {"eV": 0.06, "percent_of_their_mean": 14}, "repeats": [{"method": "r²SCAN in VASP 6.6.1, with its usual PAW potentials (In_d, Ga_d, Zn, O and H), at 600 eV and at the same k-point and structures. Where a filled level lies within 0.5 eV of the conduction edge, the lower of a singlet and a triplet is taken. A charged cell's PBEsol start warns of BRMIX, as it begins from neutral atoms.", "barrier_eV": 0.5}], "zero-point_change_eV": 0.04, "rates": {"100 °C": {"prefactor_THz": 0.6, "log10_of_the_rate_per_second": {"r²SCAN": 5.1, "HSE06": 5.5, "DD-PBE0": 5.6, "HISS": 5.9, "HSE06, relaxed": 5.5}, "range_in_decades": 0.8, "H's_rate_over_D's": 1.9}, "250 °C": {"prefactor_THz": 0.45, "log10_of_the_rate_per_second": {"r²SCAN": 6.9, "HSE06": 7.2, "DD-PBE0": 7.3, "HISS": 7.5, "HSE06, relaxed": 7.2}, "range_in_decades": 0.6, "H's_rate_over_D's": 1.9}, "400 °C": {"prefactor_THz": 0.35, "log10_of_the_rate_per_second": {"r²SCAN": 7.8, "HSE06": 8.1, "DD-PBE0": 8.1, "HISS": 8.3, "HSE06, relaxed": 8.0}, "range_in_decades": 0.5, "H's_rate_over_D's": 1.9}}}, {"hop": "from H₂ to one H on metal and a hydroxyl", "saddles_on_the_way": 1, "H_moves_Å": [1.78, 2.37], "film's_change": {"furthest_move": "Zn by 0.94 Å", "move_over_0.5_Å": "2 Zn and 1 O", "bonds_broken": "1 Zn–O", "bonds_made": "2 Zn–O"}, "saddle": {"its_unstable_mode_moves_most": "H", "hydrogen": [{"nearest_O_Å": 1.336, "next_O_Å": 2.79, "between_those_O_Å": 2.85, "nearest_O's_metals": "Ga at 1.90 Å (4 O), Zn at 2.00 Å (5 O), Zn at 2.08 Å (4 O)", "other_H_Å": 0.939, "Bader_charge_e": 0.38}, {"nearest_O_Å": 2.267, "its_metals": "Zn at 1.77 Å (3 O)", "other_H_Å": 0.939, "Bader_charge_e": -0.37}], "atoms_within_3.5_Å_of_the_moving_H_xyz": "H 0.00 0.00 0.00; H 0.57 0.73 0.17; O -0.74 -1.11 -0.04; Zn -0.71 -0.87 2.03; Zn 1.60 0.98 1.59; Ga 0.44 -2.50 -0.56; O 1.95 -1.96 0.33; O -2.24 1.93 0.22; Zn -2.50 -1.56 -0.88; O 1.16 -0.49 2.82; O -1.68 0.51 2.89", "imaginary_wavenumber_cm⁻¹": 711}, "end": {"hydrogen_is": "one H on metal and a hydroxyl", "hydrogen": [{"nearest_O_Å": 0.966, "next_O_Å": 2.92, "between_those_O_Å": 3.55, "nearest_O's_metals": "Ga at 1.89 Å (4 O), Zn at 1.95 Å (5 O)", "other_H_Å": 1.847, "Bader_charge_e": 0.61}, {"nearest_O_Å": 2.507, "its_metals": "Zn at 1.66 Å (3 O), Zn at 1.78 Å (3 O)", "other_H_Å": 1.847, "Bader_charge_e": -0.44}]}, "end_over_the_start_eV": {"r²SCAN": 0.06, "HSE06": 0.01, "DD-PBE0": 0.0, "HISS": -0.01, "HSE06, relaxed": 0.01}, "barrier_eV": {"r²SCAN": 0.53, "HSE06": 0.57, "DD-PBE0": 0.6, "HISS": 0.68, "HSE06, relaxed": 0.57}, "barrier's_range_across_methods": {"eV": 0.16, "percent_of_their_mean": 26}, "zero-point_change_eV": -0.01, "rates": {"100 °C": {"prefactor_THz": 1.2, "log10_of_the_rate_per_second": {"r²SCAN": 4.9, "HSE06": 4.4, "DD-PBE0": 4.0, "HISS": 2.8, "HSE06, relaxed": 4.4}, "range_in_decades": 2.1, "H's_rate_over_D's": 2.3}, "250 °C": {"prefactor_THz": 0.59, "log10_of_the_rate_per_second": {"r²SCAN": 6.7, "HSE06": 6.3, "DD-PBE0": 6.0, "HISS": 5.2, "HSE06, relaxed": 6.3}, "range_in_decades": 1.5, "H's_rate_over_D's": 2.1}, "400 °C": {"prefactor_THz": 0.39, "log10_of_the_rate_per_second": {"r²SCAN": 7.6, "HSE06": 7.3, "DD-PBE0": 7.1, "HISS": 6.5, "HSE06, relaxed": 7.3}, "range_in_decades": 1.2, "H's_rate_over_D's": 2.0}}}, {"hop": "H₂ moves to another place", "saddles_on_the_way": 2, "H_moves_Å": [4.33, 4.89], "film's_change": {"furthest_move": "Zn by 0.76 Å", "move_over_0.5_Å": "1 Zn", "bonds_made": "1 Zn–O"}, "saddle": {"its_unstable_mode_moves_most": "H", "hydrogen": [{"nearest_O_Å": 1.916, "its_metals": "Zn at 2.14 Å (3 O)", "other_H_Å": 0.757, "Bader_charge_e": 0.04}, {"nearest_O_Å": 1.993, "its_metals": "Zn at 1.94 Å (3 O)", "other_H_Å": 0.757, "Bader_charge_e": -0.06}], "atoms_within_3.5_Å_of_the_moving_H_xyz": "H 0.00 0.00 0.00; H -0.31 -0.56 0.40; Zn 1.74 -0.84 -0.12; O 1.55 1.07 -0.66; Zn -0.05 2.27 -0.39; O -1.59 1.59 0.65; Ga -2.40 0.07 -0.02; O -1.93 -1.53 0.73; O 0.96 -2.47 0.53; Zn -1.03 -2.81 -0.38; O -2.41 -0.08 -1.92; Zn 0.30 -2.26 2.29; Zn 2.49 2.01 0.90; O 0.74 0.75 3.29; O -0.97 2.62 -2.11", "imaginary_wavenumber_cm⁻¹": 372}, "end": {"hydrogen_is": "H₂", "hydrogen": [{"nearest_O_Å": 2.165, "its_metals": "Zn at 2.18 Å (3 O)", "other_H_Å": 0.756, "Bader_charge_e": -0.03}, {"nearest_O_Å": 1.983, "other_H_Å": 0.756, "Bader_charge_e": 0.02}]}, "end_over_the_start_eV": {"r²SCAN": 0.61, "HSE06": 0.64, "DD-PBE0": 0.64, "HISS": 0.65}, "barrier_eV": {"r²SCAN": 1.09, "HSE06": 1.12, "DD-PBE0": 1.11, "HISS": 1.12, "HSE06, relaxed": 1.12}, "barrier's_range_across_methods": {"eV": 0.03, "percent_of_their_mean": 3}, "zero-point_change_eV": 0.09, "rates": {"100 °C": {"prefactor_THz": 0.19, "log10_of_the_rate_per_second": {"r²SCAN": -3.5, "HSE06": -3.8, "DD-PBE0": -3.7, "HISS": -3.9, "HSE06, relaxed": -3.9}, "range_in_decades": 0.4, "H's_rate_over_D's": 1.0}, "250 °C": {"prefactor_THz": 0.28, "log10_of_the_rate_per_second": {"r²SCAN": 0.9, "HSE06": 0.7, "DD-PBE0": 0.8, "HISS": 0.6, "HSE06, relaxed": 0.6}, "range_in_decades": 0.3, "H's_rate_over_D's": 1.2}, "400 °C": {"prefactor_THz": 0.32, "log10_of_the_rate_per_second": {"r²SCAN": 3.3, "HSE06": 3.1, "DD-PBE0": 3.2, "HISS": 3.1, "HSE06, relaxed": 3.1}, "range_in_decades": 0.2, "H's_rate_over_D's": 1.3}}, "notes": ["At the end, relaxing in HSE06 led to another structure, with a move of 0.8 Å, so that has no value."]}]}], "note_on_the_runs": "A run of rough relaxations has up to four, with the time of all and the steps of the longest.", "run_times": ["rough r²SCAN relaxations of a search, in our DFT code, 9 runs (158 atoms): 125 to 1,725 s each on 4 vCPUs (AMD EPYC, Intel Xeon).", "rough r²SCAN bands, with their saddles and descents, in our DFT code, 32 runs (158 atoms): 160 to 3,650 s each on 4 vCPUs (AMD EPYC, Intel Xeon).", "r²SCAN saddle search and single point, in our DFT code, 3 runs (158 atoms): 412 to 486 s each on 8 vCPUs (Intel Xeon).", "single points in HSE06, DD-PBE0, HISS, with the search for lower states, in our DFT code, 6 runs (158 atoms): 38 to 61 s each on one H100.", "HSE06 saddle search and single point, in our DFT code, 3 runs (158 atoms): 31 to 40 s each on one H100.", "r²SCAN relaxation and single point, in our DFT code, 3 runs (158 atoms): 126 to 368 s each on 8 vCPUs (AMD EPYC, Intel Xeon).", "HSE06 relaxation and single point, in our DFT code, 3 runs (158 atoms): 21 to 28 s each on one H100.", "the whole cell's rough r²SCAN force constants, by finite differences, in our DFT code, 4 runs (158 atoms): 149 to 175 s each on one H100."]}